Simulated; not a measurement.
{"formula": "Y16Mg3Pd4Al", "space_group": "R3m", "property": "Bader charges", "method": {"name": "r²SCAN, with Bader's analysis of the density", "program": "our DFT code", "known_error": "In our tests on over 100 crystals, our DFT code's and VASP's mean charges of an element differed by 0.01 e in the median, and by about 0.3 e at most, in perchlorates, where our DFT code's match a calculation with all the electrons."}, "notes": ["Sites are numbered by element in the order of the structure's list, and are given only where an element's atoms differ by 0.05 e or more.", "A Bader charge is not an oxidation state: in a salt it's usually smaller, and in an alloy it also counts how the atoms share the space.", "Our own script averages the atoms' charges, and gives any maximum of the density on a bond between two like atoms of a non-metal or metalloid to those atoms.", "Electrons between the atoms, as in an electride, count as an atom's unless the density has a maximum there."], "values": {"mean_charges_e": {"Y": 1.02, "Mg": -0.83, "Pd": -2.63, "Al": -2.7}, "charges_of_unlike_sites_e": {"Y1": 1.3, "Y2": 0.64, "Y3": 1.2, "Y4": 1.32, "Y5": 1.11, "Y6": 0.72}, "mean_basin_volumes_Å3": {"Y": 23.3, "Mg": 29.7, "Pd": 36.8, "Al": 45.0}, "electrons_outside_the_atoms_per_formula_unit": 0.57}, "structure": {"cell": {"a": 9.79, "c": 23.854}, "sites": [["Y", "3a", 0, 0, 0], ["Y", "9b", 0.1217, 0.8783, 0.6625], ["Y", "9b", 0.1278, 0.8722, 0.4135], ["Y", "9b", 0.1973, 0.8027, 0.7998], ["Y", "9b", 0.2077, 0.7923, 0.9538], ["Y", "9b", 0.2105, 0.7895, 0.2052], ["Mg", "9b", 0.2287, 0.7713, 0.5413], ["Pd", "3a", 0, 0, 0.2057], ["Pd", "9b", 0.1423, 0.8577, 0.0646], ["Al", "3a", 0, 0, 0.7674]], "relaxed_in": "r²SCAN", "starting_structure": "a guess, made by putting other elements into another crystal's structure, and relaxing or resizing it with learned potentials"}, "ground_state": {"method": "r²SCAN", "program": "our DFT code", "energy_above_hull_meV_per_atom": 0, "magnetic_order": "none"}, "notes_on_the_results": {"notes": ["The density has maxima away from the nuclei, whose 0.57 electrons per formula unit belong to no atom."]}, "run_times": {"this_property": ["Our DFT code, r²SCAN single point with Bader charges (24 atoms, 5×5×5 k-mesh): 45 s on 16 vCPUs (Intel Xeon)."]}}